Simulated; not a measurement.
{"property": "segregation of a dopant, solute or vacancy to a planar fault", "host": "SiC", "host_structure": "zinc-blende", "fault": "coherent twin boundary on (1 1 1)", "guest": "Al on a site of C, at a charge of −1", "series": ["Guests on sites of C at the coherent twin boundary on (1 1 1) in zinc-blende SiC"], "definition": "A segregation energy is that of the cell with the guest at a site, less that with it at the reference, 8.5 Å from the fault's middle. A negative one means that the fault binds the guest. The twin is a rotated one, which keeps the crystal's polarity. The cell has a uniform background of opposite charge, and no free carriers. The record is for this charge alone, which needn't be the stable one. The fault is polar: in r²SCAN an electron's potential energy steps by +0.128 eV across it, as the height rises towards the cation face. So a negative guest lies 0.128 eV higher anywhere above the fault, until free carriers screen the step. Its energies are shifted to count from the crystal on the other side, with the repeated cell's own field taken out. Every method takes r²SCAN's step, so they agree more than they otherwise would.", "method": "r²SCAN, with plane waves and PAW, in a fixed periodic cell of 336 sites, in which the faults lie 18 Å apart and the guest 10.7 Å from its images. The learned potential PET-MAD, which knows no charge, relaxed 24 starts, with the guest or its neighbours pushed off each site. r²SCAN relaxed every atom, from each ideal site, shaken and without symmetry. The plane waves faded out smoothly about a cutoff of 390 eV, with Gaussian smearing of 0.01 eV, and energies are taken to zero width. The k-mesh was 2×2×1, shifted off Γ. The DFT code's search for lower electronic states ran on each final structure, and included magnetic ones. HSE06 and PBEsol repeated the main sites as single points on r²SCAN's structures, at 390 and 390 eV. The structures were scaled by 1.000 for PBEsol, which brings the pure host to that functional's own volume. There is no spin–orbit coupling, and no vibration or temperature. Neighbours are listed out to 2.30 Å, or to 1.22 times the nearest one's distance if that is more.", "known_errors": "No segregation energy has been checked against a measurement. Wider or longer cells moved ten guests' energies by 0.003 eV (3%) on average, and at most by 0.019. A search with about three times the starts, and harder shakes, changed one of 32 cases drawn at random by over 0.01 eV: an interstitial H, by 0.08. None of those guests had a lone pair.", "segregation_energy_on_the_site_nearest_the_fault's_middle_eV": {"r2SCAN": 0.095, "HSE06": 0.095, "PBEsol": 0.069}, "agreement": "The methods agree on the sign. They span 0.026, or 30% of their mean size.", "lowest_site_near_the_fault": {"height_ang": -1.58, "segregation_energy_eV": {"r2SCAN": -0.013, "HSE06": -0.004, "PBEsol": -0.012}}, "sites": [{"height_ang": 0.95, "segregation_energy_eV": {"r2SCAN": 0.095, "HSE06": 0.095, "PBEsol": 0.069}, "r2SCAN": {"without_the_guest": {"stacking": "hexagonal", "neighbours_ang": "3 Si at 1.885, 1 Si at 1.893", "bader_charge_e": -2.89}, "neighbours_ang": "3 Si at 2.178, 1 Si at 2.209", "move_off_the_site_ang": 0.01, "bader_charge_e": 2.04, "gap_on_a_mesh_that_misses_the_band_edges_eV": 0.5}}, {"height_ang": -1.58, "segregation_energy_eV": {"r2SCAN": -0.013, "HSE06": -0.004, "PBEsol": -0.012}, "r2SCAN": {"without_the_guest": {"stacking": "cubic", "neighbours_ang": "4 Si at 1.888", "bader_charge_e": -2.89}, "neighbours_ang": "4 Si at 2.181", "move_off_the_site_ang": 0.03, "bader_charge_e": 2.06, "gap_on_a_mesh_that_misses_the_band_edges_eV": 0.51}}, {"height_ang": 3.46, "segregation_energy_eV": {"r2SCAN": 0.142}, "r2SCAN": {"without_the_guest": {"stacking": "cubic", "neighbours_ang": "4 Si at 1.886", "bader_charge_e": -2.89}, "neighbours_ang": "3 Si at 2.180, 1 Si at 2.186", "move_off_the_site_ang": 0.01, "bader_charge_e": 2.06, "gap_on_a_mesh_that_misses_the_band_edges_eV": 0.48}}, {"height_ang": -4.09, "segregation_energy_eV": {"r2SCAN": 0.02}, "r2SCAN": {"without_the_guest": {"stacking": "cubic", "neighbours_ang": "4 Si at 1.886", "bader_charge_e": -2.89}, "neighbours_ang": "3 Si at 2.179, 1 Si at 2.186", "move_off_the_site_ang": 0.01, "bader_charge_e": 2.06, "gap_on_a_mesh_that_misses_the_band_edges_eV": 0.48}}, {"height_ang": -6.61, "segregation_energy_eV": {"r2SCAN": -0.001}, "r2SCAN": {"without_the_guest": {"stacking": "cubic", "neighbours_ang": "4 Si at 1.886", "bader_charge_e": -2.89}, "neighbours_ang": "3 Si at 2.180, 1 Si at 2.187", "move_off_the_site_ang": 0.01, "bader_charge_e": 2.06, "gap_on_a_mesh_that_misses_the_band_edges_eV": 0.44}}, {"height_ang": 8.49, "role": "the reference", "stands_at_eV": 0.128, "r2SCAN": {"without_the_guest": {"stacking": "cubic", "neighbours_ang": "4 Si at 1.886", "bader_charge_e": -2.89}, "neighbours_ang": "3 Si at 2.180, 1 Si at 2.187", "move_off_the_site_ang": 0.0, "bader_charge_e": 2.06, "gap_on_a_mesh_that_misses_the_band_edges_eV": 0.42}}], "clean_fault_r2SCAN": {"energy_mJ_per_m2": -2.4, "expansion_along_the_normal_ang": 0.007, "volume_for_each_site_ang3": 10.34}, "perfect_crystal_r2SCAN": {"space_group": "F-43m (216)", "unstrained_cell_to_which_the_indices_refer": {"a_ang": 4.356, "b_ang": 4.356, "c_ang": 4.356, "alpha": 90.0, "beta": 90.0, "gamma": 90.0}, "bulk_modulus_at_fixed_shape_and_sites_GPa": 227, "unstrained_gap_eV": 1.72}, "structures_r2SCAN": {"about": "The atoms are those nearest the guest, in Å from it, with z along the fault's normal.", "cell_ang": [[9.241, -5.336, 0.0], [0.0, 10.671, 0.0], [0.0, 0.0, 35.227]], "at_a_height_of_0.95_ang": ["Al 0.000 0.000 0.000", "Si 1.777 1.026 0.730", "Si 0.000 -2.052 0.729", "Si -1.777 1.026 0.730", "Si 0.000 0.000 -2.209", "C -1.595 2.747 -0.016", "C 1.596 2.747 -0.016", "C 3.177 0.008 -0.016", "C -1.581 -2.755 -0.016", "C 1.582 -2.755 -0.016", "C -3.177 0.008 -0.016", "C 1.591 0.918 2.609", "C 0.000 -1.837 2.609", "C -1.591 0.918 2.609", "C -1.592 0.919 -2.635", "C 1.593 0.919 -2.635", "C 0.001 -1.840 -2.636"], "at_the_reference": ["Al 0.000 0.000 0.000", "Si 1.777 1.026 0.738", "Si 0.000 -2.052 0.738", "Si -1.777 1.025 0.738", "Si 0.000 0.000 -2.187", "C -1.590 -2.751 0.001", "C 1.590 -2.751 0.001", "C -1.587 2.752 0.001", "C 1.588 2.752 0.001", "C 3.178 -0.001 0.001", "C -3.178 -0.001 0.001", "C -1.596 -0.921 -2.608", "C 1.596 -0.921 -2.608", "C 0.000 1.843 -2.608", "C 1.591 0.919 2.622", "C 0.000 -1.837 2.622", "C -1.591 0.918 2.622"]}, "run_times": ["r²SCAN relaxation of the perfect crystal, in the DFT code (2 atoms): 8 s on 8 vCPUs (AMD EPYC).", "r²SCAN relaxation of a fault, with single points of it and of the perfect crystal, in the DFT code, 2 runs (28 to 56 atoms): 40 to 128 s each on 16 vCPUs (AMD EPYC).", "a search of a guest's sites and forms on the learned potential PET-MAD (336 atoms): 257 s on 16 vCPUs (Intel Xeon).", "r²SCAN runs of the wide cell without a guest, in the DFT code, 2 runs (336 atoms): 42 to 84 s each on 16 vCPUs (AMD EPYC, AMD EPYC 9755).", "r²SCAN relaxation and single point of a guest at one site, in the DFT code, 6 runs (336 atoms): 386 to 1,068 s each on 16 vCPUs (AMD EPYC, Intel Xeon).", "HSE06 single points on r²SCAN's structures, in the DFT code (336 atoms): 2,154 s on 32 vCPUs (AMD EPYC 9755).", "PBEsol search for the perfect crystal's volume, in the DFT code (2 atoms): 3 s on 8 vCPUs (AMD EPYC).", "PBEsol single points on r²SCAN's structures, in the DFT code, 3 runs (336 atoms): 282 to 530 s each on 16 vCPUs (AMD EPYC 9755, Intel Xeon 6975P-C, Intel Xeon Platinum 8488C)."]}